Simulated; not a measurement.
{"material": "P6/mmm ScB₂(11-20) on P6₃mc GaN(11-20)", "family": "metals on semiconductors and insulators", "design": {"substrate": "GaN", "film": "ScB2", "fit": 1}, "method": "One abrupt interface between two stoichiometric slabs in vacuum, at 0 K, with the film strained to the substrate. Indices are on the axes of each space group's standard setting. Each crystal was relaxed beforehand in r²SCAN+rVV10 in VASP. The learned potential PET-MAD ranked its faces and endings, and with D3 chose the arrangement, and but for magnetic metals and some other magnets set the film's thinning and inner displacements and each slab's far face, which DFT holds as they are. r²SCAN+rVV10 in our DFT code (PAW, 480 eV, dipole correction) relaxed up to 6 Å on each side of the interface, and the same atoms of each slab alone, for up to three pairs of endings. The values are those of the pair with the highest work of separation less the cost of its two cuts, which is the potential's less what the bare slabs gain in DFT. Band edges are those of the unstrained bulk crystals in HSE06, plus any spin–orbit shift from r²SCAN in VASP, lined up by the atoms' potentials in each slab's middle, and followed to the interface along any field there.", "check_against_measurements": {"summary": "The barriers were compared with published measurements on 249 pairs, whatever face was measured and with a pair's two barriers related by its measured gap, and were 0.45 eV off for electrons and 0.53 for holes (root mean square), with the largest misses on wide gaps. Their differences between two substrates under one metal beat predicting none, though for electrons only narrowly without the gaps of over 5 eV, but those between two metals on one substrate didn't: they were 0.44 eV off against 0.38, though 70% of those measured at 0.2 eV or more had the right sign. The works were compared with those of 62 pairs, mostly from liquid drops on ceramics or glass and then raised by 28% (the median by which the solid metals' calculated surface energies exceed their liquids' measured surface tensions), and were 0.76 J/m² too high on average, most of all on nitrides, SiC and diamond, and their differences were worse than predicting none (1.04 against 0.54 J/m²). The dipole is unchecked. Where two metals' barriers were calculated to differ by 0.65 eV or more, the measured difference was typically a third of that, so a ranking of metals is the calculation's, and may not hold in real contacts. The 25 electron barriers that were calculated at 0.6 eV or less, with 1.5 eV or more for holes, were 0.5 eV too low on average. About a fifth of the library was added after this comparison: most of its magnets, ordered alloys and semimetals, every crystal of over 24 atoms, and those with Pr, Nd or a noble gas. Eleven electron barriers with those metals, seven of them Cr's, were then 0.77 eV off, or 0.43 without Cr on BN, which was 2.2 eV too low. Three more were stopped unfinished.", "properties": {"electron barrier": {"bar": "missed, with an error in a change of substrate of 0.63 eV, against a bar of 0.40 and 1.31 for predicting no change", "least_change_taken_as_resolved": "0.65 eV"}, "hole barrier": {"bar": "missed, with an error in a change of substrate of 0.80 eV, against a bar of 0.40 and 1.71 for predicting no change", "least_change_taken_as_resolved": "0.8 eV"}}, "failed": {"a barrier's change between two metals on one substrate": "an error of 0.44 eV, against a bar of 0.40 and 0.38 for predicting no change", "work of separation": "an error in a change of 1.04 J/m², against a bar of 0.45 and 0.54 for predicting no change"}}, "known_limit": "Against measurements of liquid metals on crystals with a gap, this method's works of separation did worse than predicting no change. They are those of ideal, clean faces, and can be many times the measured ones, above all on diamond, SiC and nitrides.", "warnings": ["Nothing tests how far the two crystals would react in time, or whether this interface could be grown. Other faces, endings or oxygen contents can give very different values."], "caution": "Some of these results are doubtful; see the notes after them.", "substrate": {"formula": "GaN", "space_group": "P6_3mc", "lattice_lengths_A": [3.182, 3.182, 5.183], "face": "(11-20)", "cells_in_the_ending": 1, "outer_planes_before_relaxing": "Ga₂N₂, Ga₂N₂ at 1.6 Å", "on_the_relaxed_bare_face": "each element's outermost atom lies at a depth of 0.0 Å for N and 0.2 Å for Ga", "hse06_gap_eV": 3.2, "r2scan_rvv10_gap_without_spin_orbit_coupling_eV": 2.32, "spin_orbit_coupling_included": true, "bare_ionisation_energy_eV": 6.62, "bare_electron_affinity_eV": 3.42}, "film": {"formula": "ScB2", "space_group": "P6/mmm", "lattice_lengths_A": [3.143, 3.143, 3.53], "face": "(11-20)", "cells_in_the_ending": 1, "outer_planes_before_relaxing": "ScB₂, ScB₂ at 1.6 Å", "on_the_relaxed_bare_face": "each element's outermost atom lies at a depth of 0.0 Å for Sc and 0.3 Å for B", "note": "The lattice lengths are the unstrained crystal's, and the bare levels the strained film's.", "bare_work_function_eV": 3.84}, "fit": "3 cells of ScB₂(11-20) on 2 of GaN(11-20), with [1-100] along [1-100], in 57.1 Å² and 168 atoms; the film is strained by +1.2% and −2.1% in the plane and +0.3% along its normal", "values": {"electron_barrier_eV": 0.34, "hole_barrier_eV": 2.86, "work_of_separation_J_per_m2": 2.94, "shortest_distance_across_A": 1.55, "interface_dipole_eV": 0.07}, "standard_errors": {"electron_barrier_eV": 0.2, "hole_barrier_eV": 0.2, "interface_dipole_eV": 0.2}, "definitions": {"electron_barrier_eV": "The substrate's conduction edge less the Fermi level.", "hole_barrier_eV": "The Fermi level less the substrate's valence edge.", "work_of_separation_J_per_m2": "The energy to part the interface into two relaxed slabs, with the film still strained.", "shortest_distance_across_A": "The shortest distance between an atom of the substrate and one of the film.", "interface_dipole_eV": "How far joining raises the film's levels against the substrate's, from where a common vacuum level puts them.", "standard_errors": "Rough allowances for tied endings, a field in a slab, charge in r²SCAN's bands or a semimetal's gap on the k-mesh. They aren't statistical, and leave out the method's own error."}, "search": ["the learned potential PET-MAD, with D3's dispersion, relaxed 32 placings, and has a work of separation of 3.25 J/m² for this one", "GaN ends, before relaxing and in one cell of its face, in Ga₂N₂, Ga₂N₂ at 1.6 Å", "ScB₂ ends, before relaxing and in one cell of its face, in ScB₂, ScB₂ at 1.6 Å"], "other_endings": [], "bonding": "shortest distance across 1.55 Å (B–N, the film's atom first); contacts within 1.17 times their covalent radii and 0.7 Å of both atoms' shortest: B–N 5.3 per nm² at 1.55–1.67 Å, B–Ga 7.0 per nm² at 1.98–2.30 Å, Sc–N 7.0 per nm² at 2.16–2.31 Å, Sc–Ga 10.5 per nm² at 2.57–2.75 Å", "structure": {"cell_A": [[0.0, 5.512, 0.0], [-10.366, 0.0, 0.0], [0.0, 0.0, 43.2]], "symbols": "Ga Ga N N Ga Ga N N Ga Ga N N Ga Ga N N Ga Ga N N Ga Ga N N Ga Ga N N Ga Ga N N Ga Ga N N Ga Ga N N Ga Ga N N Ga Ga N N Ga Ga N N Ga Ga N N Ga Ga N N Ga Ga N N Ga Ga N N Ga Ga N N Ga Ga N N Ga Ga N N Ga Ga N N Ga Ga N N Ga Ga N N Ga Ga N N Sc B B Sc B B Sc B B Sc B B Sc B B Sc B B Sc B B Sc B B Sc B B Sc B B Sc B B Sc B B Sc B B Sc B B Sc B B Sc B B Sc B B Sc B B Sc B B Sc B B Sc B B Sc B B Sc B B Sc B B", "substrate_atoms": 96, "positions_from_the_learned_potential_A": [[-0.13, 0.73, 6.73], [-2.72, 4.78, 6.73], [-1.93, 0.93, 6.5], [-4.52, 4.57, 6.5], [-0.0, 3.65, 8.05], [-2.59, 1.86, 8.05], [-1.95, 3.68, 8.09], [-4.54, 1.84, 8.09], [-0.01, 0.91, 9.71], [-2.6, 4.6, 9.71], [-1.96, 0.93, 9.68], [-4.55, 4.58, 9.68], [-0.0, 3.67, 11.28], [-2.59, 1.84, 11.28], [-1.95, 3.67, 11.28], [-4.54, 1.84, 11.28], [-0.0, 0.92, 12.87], [-2.59, 4.59, 12.87], [-1.95, 0.92, 12.87], [-4.54, 4.59, 12.87], [-0.0, 3.67, 14.46], [-2.59, 1.84, 14.46], [-1.95, 3.67, 14.46], [-4.54, 1.84, 14.46], [-0.0, 0.92, 16.05], [-2.59, 4.59, 16.05], [-1.95, 0.92, 16.05], [-4.54, 4.59, 16.05], [-0.0, 3.67, 17.64], [-2.59, 1.84, 17.64], [-1.95, 3.67, 17.64], [-4.54, 1.84, 17.64], [-0.0, 0.94, 19.24], [-2.58, 4.6, 19.24], [-1.95, 0.93, 19.26], [-4.52, 4.61, 19.21], [-0.05, 3.7, 20.82], [-2.59, 1.85, 20.83], [-1.99, 3.7, 20.94], [-4.54, 1.85, 20.83], [-0.02, 0.99, 22.52], [-2.61, 4.57, 22.58], [-1.99, 0.94, 22.45], [-4.58, 4.62, 22.37], [-9.33, 3.89, 23.95], [-2.73, 1.52, 24.05], [-2.27, 4.07, 24.45], [-4.78, 1.89, 24.13], [-5.31, 0.73, 6.73], [-7.9, 4.78, 6.73], [-7.12, 0.93, 6.5], [-9.71, 4.57, 6.5], [-5.18, 3.65, 8.05], [-7.77, 1.86, 8.05], [-7.13, 3.68, 8.09], [-9.72, 1.84, 8.09], [-5.19, 0.91, 9.71], [-7.78, 4.6, 9.71], [-7.14, 0.93, 9.68], [-9.73, 4.58, 9.68], [-5.18, 3.67, 11.28], [-7.77, 1.84, 11.28], [-7.14, 3.67, 11.28], [-9.73, 1.84, 11.28], [-5.18, 0.92, 12.87], [-7.77, 4.59, 12.87], [-7.14, 0.92, 12.87], [-9.73, 4.59, 12.87], [-5.18, 3.67, 14.46], [-7.77, 1.84, 14.46], [-7.14, 3.67, 14.46], [-9.73, 1.84, 14.46], [-5.18, 0.92, 16.05], [-7.77, 4.59, 16.05], [-7.14, 0.92, 16.05], [-9.73, 4.59, 16.05], [-5.18, 3.67, 17.64], [-7.77, 1.84, 17.64], [-7.14, 3.67, 17.64], [-9.73, 1.84, 17.64], [-5.19, 0.92, 19.21], [-7.8, 4.6, 19.15], [-7.15, 0.9, 19.23], [-9.75, 4.6, 19.24], [-5.15, 3.68, 20.75], [-7.81, 1.82, 20.79], [-7.09, 3.6, 20.64], [-9.76, 1.87, 20.89], [-5.19, 0.96, 22.39], [-7.74, 4.55, 22.09], [-7.12, 0.81, 22.34], [-9.68, 4.7, 22.3], [-5.49, 3.89, 23.87], [-7.58, 1.41, 24.06], [-7.38, 3.4, 23.64], [-9.74, 1.91, 24.16], [-3.96, 0.38, 36.7], [-5.69, 3.95, 36.46], [-5.69, 2.32, 36.46], [-3.96, 3.13, 35.0], [-5.69, 1.27, 35.09], [-5.69, 4.99, 35.08], [-3.96, 0.38, 33.5], [-5.69, 4.06, 33.48], [-5.69, 2.21, 33.48], [-3.96, 3.13, 31.93], [-5.69, 1.3, 31.93], [-5.69, 4.97, 31.93], [-3.97, 0.38, 30.38], [-5.71, 4.06, 30.36], [-5.71, 2.22, 30.35], [-3.97, 3.13, 28.83], [-5.71, 1.3, 28.76], [-5.71, 4.98, 28.79], [-3.96, 0.37, 27.32], [-5.65, 4.09, 27.22], [-5.64, 2.24, 27.17], [-3.87, 3.14, 25.77], [-5.53, 1.24, 25.44], [-5.5, 4.98, 25.72], [-7.42, 0.38, 36.7], [-9.15, 3.95, 36.46], [-9.14, 2.32, 36.46], [-7.42, 3.13, 35.0], [-9.15, 1.27, 35.09], [-9.15, 4.99, 35.08], [-7.42, 0.38, 33.5], [-9.15, 4.06, 33.48], [-9.15, 2.21, 33.48], [-7.42, 3.13, 31.93], [-9.15, 1.3, 31.93], [-9.15, 4.97, 31.93], [-7.42, 0.39, 30.35], [-9.13, 4.06, 30.36], [-9.13, 2.22, 30.35], [-7.42, 3.14, 28.77], [-9.13, 1.29, 28.75], [-9.13, 4.98, 28.79], [-7.41, 0.45, 27.05], [-9.18, 4.07, 27.21], [-9.19, 2.23, 27.16], [-7.38, 3.33, 25.77], [-9.3, 1.23, 25.54], [-9.32, 4.97, 25.75], [-0.5, 0.38, 36.7], [-2.24, 3.95, 36.46], [-2.23, 2.32, 36.46], [-0.51, 3.13, 35.0], [-2.23, 1.27, 35.09], [-2.24, 4.99, 35.08], [-0.51, 0.38, 33.5], [-2.24, 4.06, 33.48], [-2.24, 2.21, 33.48], [-0.51, 3.13, 31.93], [-2.24, 1.3, 31.93], [-2.24, 4.97, 31.93], [-0.5, 0.38, 30.38], [-2.23, 4.05, 30.38], [-2.23, 2.21, 30.39], [-0.5, 3.13, 28.82], [-2.23, 1.29, 28.86], [-2.23, 4.95, 28.84], [-0.52, 0.35, 27.31], [-2.23, 4.03, 27.3], [-2.24, 2.17, 27.32], [-0.69, 3.04, 25.65], [-2.22, 1.17, 25.92], [-2.25, 4.96, 25.68]], "relaxed_positions_A": [[-0.13, 0.73, 6.73], [-2.72, 4.78, 6.73], [-1.93, 0.93, 6.5], [-4.52, 4.57, 6.5], [-0.0, 3.65, 8.05], [-2.59, 1.86, 8.05], [-1.95, 3.68, 8.09], [-4.54, 1.84, 8.09], [-0.01, 0.91, 9.71], [-2.6, 4.6, 9.71], [-1.96, 0.93, 9.68], [-4.55, 4.58, 9.68], [-0.0, 3.67, 11.28], [-2.59, 1.84, 11.28], [-1.95, 3.67, 11.28], [-4.54, 1.84, 11.28], [-0.0, 0.92, 12.87], [-2.59, 4.59, 12.87], [-1.95, 0.92, 12.87], [-4.54, 4.59, 12.87], [-0.0, 3.67, 14.46], [-2.59, 1.84, 14.46], [-1.95, 3.67, 14.46], [-4.54, 1.84, 14.46], [-0.0, 0.92, 16.05], [-2.59, 4.59, 16.05], [-1.95, 0.92, 16.05], [-4.54, 4.59, 16.05], [-0.0, 3.67, 17.64], [-2.59, 1.84, 17.64], [-1.95, 3.67, 17.64], [-4.54, 1.84, 17.64], [0.0, 0.94, 19.26], [-2.57, 4.61, 19.26], [-1.95, 0.94, 19.25], [-4.52, 4.61, 19.2], [-0.04, 3.7, 20.83], [-2.59, 1.86, 20.83], [-1.98, 3.71, 20.92], [-4.53, 1.85, 20.83], [-0.0, 0.98, 22.54], [-2.6, 4.59, 22.6], [-1.98, 0.95, 22.43], [-4.57, 4.63, 22.36], [-9.33, 3.88, 23.96], [-2.67, 1.62, 24.05], [-2.25, 4.04, 24.43], [-4.78, 1.89, 24.13], [-5.31, 0.73, 6.73], [-7.9, 4.78, 6.73], [-7.12, 0.93, 6.5], [-9.71, 4.57, 6.5], [-5.18, 3.65, 8.05], [-7.77, 1.86, 8.05], [-7.13, 3.68, 8.09], [-9.72, 1.84, 8.09], [-5.19, 0.91, 9.71], [-7.78, 4.6, 9.71], [-7.14, 0.93, 9.68], [-9.73, 4.58, 9.68], [-5.18, 3.67, 11.28], [-7.77, 1.84, 11.28], [-7.14, 3.67, 11.28], [-9.73, 1.84, 11.28], [-5.18, 0.92, 12.87], [-7.77, 4.59, 12.87], [-7.14, 0.92, 12.87], [-9.73, 4.59, 12.87], [-5.18, 3.67, 14.46], [-7.77, 1.84, 14.46], [-7.14, 3.67, 14.46], [-9.73, 1.84, 14.46], [-5.18, 0.92, 16.05], [-7.77, 4.59, 16.05], [-7.14, 0.92, 16.05], [-9.73, 4.59, 16.05], [-5.18, 3.67, 17.64], [-7.77, 1.84, 17.64], [-7.14, 3.67, 17.64], [-9.73, 1.84, 17.64], [-5.19, 0.92, 19.23], [-7.8, 4.6, 19.16], [-7.14, 0.9, 19.22], [-9.75, 4.6, 19.23], [-5.14, 3.69, 20.77], [-7.79, 1.82, 20.81], [-7.08, 3.6, 20.63], [-9.75, 1.87, 20.88], [-5.18, 0.97, 22.42], [-7.72, 4.55, 22.11], [-7.1, 0.81, 22.32], [-9.67, 4.7, 22.29], [-5.48, 3.88, 23.87], [-7.59, 1.4, 24.07], [-7.36, 3.41, 23.62], [-9.73, 1.89, 24.15], [-3.96, 0.35, 36.72], [-5.69, 3.92, 36.49], [-5.69, 2.29, 36.49], [-3.96, 3.11, 35.03], [-5.69, 1.25, 35.12], [-5.69, 4.97, 35.11], [-3.96, 0.35, 33.53], [-5.69, 4.03, 33.51], [-5.69, 2.18, 33.51], [-3.96, 3.11, 31.95], [-5.69, 1.27, 31.95], [-5.69, 4.94, 31.95], [-3.97, 0.35, 30.4], [-5.7, 4.04, 30.37], [-5.71, 2.19, 30.36], [-3.96, 3.1, 28.85], [-5.7, 1.27, 28.78], [-5.7, 4.96, 28.8], [-3.96, 0.35, 27.32], [-5.64, 4.07, 27.25], [-5.64, 2.22, 27.18], [-3.87, 3.12, 25.79], [-5.52, 1.21, 25.45], [-5.51, 4.97, 25.72], [-7.41, 0.35, 36.72], [-9.14, 3.92, 36.49], [-9.14, 2.29, 36.49], [-7.42, 3.11, 35.03], [-9.14, 1.25, 35.12], [-9.15, 4.97, 35.11], [-7.42, 0.35, 33.53], [-9.15, 4.03, 33.51], [-9.14, 2.18, 33.51], [-7.42, 3.11, 31.95], [-9.14, 1.27, 31.95], [-9.14, 4.94, 31.95], [-7.42, 0.35, 30.37], [-9.13, 4.03, 30.37], [-9.13, 2.19, 30.36], [-7.42, 3.1, 28.78], [-9.13, 1.26, 28.77], [-9.14, 4.95, 28.8], [-7.41, 0.43, 27.06], [-9.19, 4.04, 27.24], [-9.19, 2.2, 27.16], [-7.38, 3.32, 25.78], [-9.33, 1.19, 25.55], [-9.3, 4.96, 25.74], [-0.5, 0.35, 36.72], [-2.23, 3.92, 36.49], [-2.23, 2.29, 36.49], [-0.51, 3.11, 35.03], [-2.23, 1.25, 35.12], [-2.24, 4.97, 35.11], [-0.51, 0.35, 33.53], [-2.23, 4.03, 33.51], [-2.23, 2.18, 33.51], [-0.51, 3.11, 31.95], [-2.23, 1.27, 31.95], [-2.23, 4.94, 31.95], [-0.5, 0.35, 30.4], [-2.23, 4.02, 30.4], [-2.23, 2.18, 30.41], [-0.5, 3.1, 28.83], [-2.24, 1.26, 28.87], [-2.23, 4.93, 28.85], [-0.52, 0.32, 27.31], [-2.23, 4.0, 27.29], [-2.24, 2.14, 27.33], [-0.69, 3.02, 25.67], [-2.21, 1.13, 25.91], [-2.25, 4.93, 25.7]], "largest_force_eV_per_A": 0.036}, "notes_on_the_results": {"warnings": ["The Fermi level has reached r²SCAN's own conduction band, whose carriers hold it back, so the barriers are less sure. The edges are read just behind the relaxed atoms."]}, "run_times": ["structure search with the learned potential PET-MAD and D3 (168 atoms): 327 s on 16 vCPUs (AMD EPYC).", "r²SCAN+rVV10 potentials and edges of a bulk crystal in our DFT code (4 atoms): 6 s on 16 vCPUs (Intel Xeon).", "HSE06 band edges of a bulk crystal in our DFT code (4 atoms): 9 s on 16 vCPUs (Intel Xeon).", "r²SCAN+rVV10 relaxation of a slab in our DFT code, 3 runs (72 to 168 atoms): 58 to 398 s each on 16 vCPUs (AMD EPYC).", "r²SCAN+rVV10 single point of a slab in our DFT code, 3 runs (72 to 168 atoms): 47 to 436 s each on 16 vCPUs (AMD EPYC, Intel Xeon)."]}